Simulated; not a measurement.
{"material": "P-62m CaP(10-10) on F-43m HfPdSn(110)", "family": "junctions of semiconductors and insulators", "design": {"substrate": "HfPdSn", "film": "CaP", "fit": 1}, "method": "One abrupt interface between two stoichiometric slabs in vacuum, at 0 K, with the film strained to the substrate. Indices are on the axes of each space group's standard setting. Each crystal was relaxed beforehand in r²SCAN+rVV10 in VASP. The learned potential PET-MAD ranked its faces and endings, and with D3 chose the arrangement, and but for magnetic metals and some other magnets set the film's thinning and inner displacements and each slab's far face, which DFT holds as they are. r²SCAN+rVV10 in our DFT code (PAW, 480 eV, dipole correction) relaxed up to 6 Å on each side of the interface, and the same atoms of each slab alone, for up to three pairs of endings. The values are those of the pair with the highest work of separation less the cost of its two cuts, which is the potential's less what the bare slabs gain in DFT. Band edges are those of the unstrained bulk crystals in HSE06, plus any spin–orbit shift from r²SCAN in VASP, lined up by the atoms' potentials in each slab's middle, and followed to the interface along any field there.", "check_against_measurements": {"summary": "The valence offsets were compared with published measurements on 103 pairs, whatever face was measured, and the conduction offsets on 40, many of them derived from measured gaps. They were 0.91 and 0.93 eV off (root mean square). Half of the valence offsets were within 0.38 eV, but 19 missed by over 1 eV, and the worst by 3.9 eV. Sorted afterwards, those with a face that is said to be made neutral by a partly filled plane, or with a warning of a field, did no better than predicting no change, and those with a gap of over 6 eV were about 1.2 eV off. The work and the dipole are unchecked. About a fifth of the library was added after this comparison: most of its magnets, ordered alloys and semimetals, every crystal of over 24 atoms, and those with Pr, Nd or a noble gas.", "properties": {"valence offset": {"bar": "missed, with a mean error in a change of 0.92 eV, against a bar of 0.35 and 1.76 for predicting no change", "least_change_taken_as_resolved": "0.95 eV"}, "conduction offset": {"bar": "missed, with a mean error in a change of 0.70 eV, against a bar of 0.35 and 1.42 for predicting no change", "least_change_taken_as_resolved": "0.95 eV"}}}, "known_limit": "Our DFT code often warns that a k-mesh, which is shifted off Γ, lacks the crystal's symmetry. For 107 bulk crystals with that warning, the HSE06 gaps were within 0.1 eV of VASP's. Its effect on the slabs is untested.", "warnings": ["Nothing tests how far the two crystals would react in time, or whether this interface could be grown. Other faces, endings or oxygen contents can give very different values."], "caution": "Some of these results are doubtful; see the notes after them.", "substrate": {"formula": "HfPdSn", "space_group": "F-43m", "lattice_lengths_A": [6.301, 6.301, 6.301], "face": "(110)", "cells_in_the_ending": 1, "outer_planes_before_relaxing": "HfPdSn, HfPdSn at 2.2 Å", "on_the_relaxed_bare_face": "each element's outermost atom lies at a depth of 0.0 Å for Sn, 0.3 Å for Pd and 0.3 Å for Hf", "hse06_gap_eV": 0.58, "r2scan_rvv10_gap_without_spin_orbit_coupling_eV": 0.48, "spin_orbit_coupling_included": true, "bare_ionisation_energy_eV": 4.67, "bare_electron_affinity_eV": 4.09}, "film": {"formula": "CaP", "space_group": "P-62m", "lattice_lengths_A": [7.626, 7.626, 5.704], "face": "(10-10)", "cells_in_the_ending": 1, "outer_planes_before_relaxing": "CaP₂, Ca at 0.3 Å, Ca₂P₂ at 2.4 Å", "on_the_relaxed_bare_face": "each element's outermost atom lies at a depth of 0.0 Å for Ca and 0.1 Å for P", "note": "The lattice lengths are the unstrained crystal's, and the bare levels the strained film's.", "hse06_gap_eV": 1.03, "r2scan_rvv10_gap_without_spin_orbit_coupling_eV": 0.59, "spin_orbit_coupling_included": false, "bare_ionisation_energy_eV": 3.21, "bare_electron_affinity_eV": 2.18}, "fit": "2 cells of CaP(10-10) on 3 of HfPdSn(110), with [1-210] along [1-1-2], in 84.2 Å² and 186 atoms; the film is strained by +1.2% and −4.3% in the plane and +0.9% along its normal", "values": {"valence_offset_eV": -0.39, "conduction_offset_eV": 0.05, "work_of_separation_J_per_m2": 2.18, "shortest_distance_across_A": 2.44, "interface_dipole_eV": -1.85, "alignment": "between types I and II, as the two conduction edges are nearly level"}, "standard_errors": {}, "definitions": {"valence_offset_eV": "The film's valence edge less the substrate's.", "conduction_offset_eV": "The film's conduction edge less the substrate's.", "work_of_separation_J_per_m2": "The energy to part the interface into two relaxed slabs, with the film still strained.", "shortest_distance_across_A": "The shortest distance between an atom of the substrate and one of the film.", "interface_dipole_eV": "How far joining raises the film's levels against the substrate's, from where a common vacuum level puts them."}, "search": ["the learned potential PET-MAD, with D3's dispersion, relaxed 32 placings, and has a work of separation of 2.23 J/m² for this one", "HfPdSn ends, before relaxing and in one cell of its face, in HfPdSn, HfPdSn at 2.2 Å", "CaP ends, before relaxing and in one cell of its face, in CaP₂, Ca at 0.3 Å, Ca₂P₂ at 2.4 Å"], "other_endings": [], "bonding": "shortest distance across 2.44 Å (P–Pd, the film's atom first); contacts within 1.17 times their covalent radii and 0.7 Å of both atoms' shortest: P–Pd 1.2 per nm² at 2.44 Å, P–Sn 1.2 per nm² at 2.61 Å, P–Hf 4.7 per nm² at 2.64–3.05 Å, Ca–Pd 3.6 per nm² at 2.78–3.45 Å, Ca–Sn 3.6 per nm² at 3.12–3.40 Å, Ca–Hf 2.4 per nm² at 3.39–3.48 Å", "structure": {"cell_A": [[4.456, 6.301, 0.0], [-8.911, 6.301, 0.0], [0.0, 0.0, 60.48]], "symbols": "Hf Pd Sn Hf Pd Sn Hf Pd Sn Hf Pd Sn Hf Pd Sn Hf Pd Sn Hf Pd Sn Hf Pd Sn Hf Pd Sn Hf Pd Sn Hf Pd Sn Hf Pd Sn Hf Pd Sn Hf Pd Sn Hf Pd Sn Hf Pd Sn Hf Pd Sn Hf Pd Sn Hf Pd Sn Hf Pd Sn Hf Pd Sn Hf Pd Sn Hf Pd Sn Hf Pd Sn Hf Pd Sn Hf Pd Sn Hf Pd Sn Hf Pd Sn Hf Pd Sn Hf Pd Sn Ca P P Ca Ca Ca P P Ca P P Ca Ca P P Ca Ca Ca P P Ca P P Ca Ca P P Ca Ca Ca P P Ca P P Ca Ca P P Ca Ca Ca P P Ca P P Ca Ca P P Ca Ca Ca P P Ca P P Ca Ca P P Ca Ca Ca P P Ca P P Ca Ca P P Ca Ca Ca P P Ca P P Ca Ca P P Ca Ca Ca P P Ca P P Ca", "substrate_atoms": 90, "positions_from_the_learned_potential_A": [[-2.22, 9.42, 7.03], [0.0, 7.85, 6.99], [-2.23, 6.2, 6.71], [-4.45, 6.3, 9.09], [-6.68, 4.73, 9.17], [-4.46, 9.46, 9.15], [-2.23, 9.45, 11.37], [-4.46, 7.88, 11.37], [-2.23, 6.3, 11.37], [-0.0, 6.3, 13.6], [-2.23, 11.03, 13.6], [-4.46, 9.45, 13.6], [-2.23, 9.45, 15.83], [-4.46, 7.88, 15.83], [-2.23, 6.3, 15.83], [-4.46, 6.3, 18.06], [-2.23, 11.03, 18.06], [-0.0, 9.45, 18.06], [-2.23, 9.45, 20.28], [-0.0, 7.88, 20.28], [-2.23, 6.3, 20.28], [-4.46, 6.3, 22.51], [-6.69, 4.73, 22.49], [-4.46, 9.45, 22.51], [-2.23, 9.4, 24.68], [-4.46, 7.88, 24.75], [-2.32, 6.25, 24.77], [-4.62, 6.33, 27.2], [-2.18, 10.95, 26.74], [-4.41, 9.41, 27.03], [-6.68, 9.42, 7.03], [-4.45, 7.85, 6.99], [-6.68, 6.2, 6.71], [-8.91, 6.3, 9.09], [2.23, 4.73, 9.17], [-0.0, 3.16, 9.15], [2.23, 3.15, 11.37], [-0.0, 1.58, 11.37], [-6.68, 6.3, 11.37], [-4.46, 6.3, 13.6], [2.23, 4.73, 13.6], [-0.0, 3.15, 13.6], [2.23, 3.15, 15.83], [-0.0, 1.58, 15.83], [-6.68, 6.3, 15.83], [0.0, 0.0, 18.06], [2.23, 4.73, 18.06], [-4.46, 9.45, 18.06], [-6.68, 9.45, 20.28], [-4.46, 7.88, 20.28], [-6.68, 6.3, 20.28], [-8.9, 6.32, 22.52], [2.24, 4.72, 22.49], [0.01, 3.15, 22.53], [-6.62, 9.5, 24.77], [0.03, 1.61, 24.78], [-6.67, 6.35, 24.7], [-8.77, 6.34, 27.04], [2.32, 4.91, 26.95], [0.08, 3.29, 26.9], [-2.22, 3.12, 7.03], [0.0, 1.55, 6.99], [2.23, 6.2, 6.71], [0.0, 6.3, 9.09], [-2.23, 4.73, 9.17], [-4.46, 3.16, 9.15], [-2.23, 3.15, 11.37], [-0.0, 7.88, 11.37], [2.23, 6.3, 11.37], [-4.46, 12.6, 13.6], [-2.23, 4.73, 13.6], [-0.0, 9.45, 13.6], [-2.23, 3.15, 15.83], [-0.0, 7.88, 15.83], [2.23, 6.3, 15.83], [-0.0, 6.3, 18.06], [-2.23, 4.73, 18.06], [-0.0, 3.15, 18.06], [-2.23, 3.15, 20.28], [-0.0, 1.58, 20.28], [2.23, 6.3, 20.28], [-0.01, 6.27, 22.48], [-2.24, 4.71, 22.52], [-4.46, 3.16, 22.48], [-2.26, 3.14, 24.77], [-0.03, 7.85, 24.62], [2.28, 6.34, 24.69], [0.01, 6.25, 26.69], [-2.25, 4.73, 27.03], [-0.04, 9.24, 27.03], [-0.2, 4.45, 53.77], [-0.27, 7.18, 53.7], [2.4, 5.3, 53.71], [0.28, 0.4, 53.56], [2.47, 3.5, 51.5], [1.72, 7.17, 51.55], [-2.07, 3.75, 51.63], [-0.24, 2.45, 51.62], [0.37, 0.54, 49.47], [-0.21, 7.18, 49.33], [2.37, 5.34, 49.33], [-0.36, 4.22, 49.21], [1.86, 7.37, 47.24], [-2.44, 4.03, 47.11], [0.14, 2.19, 47.11], [2.61, 3.7, 46.98], [-8.65, 6.66, 44.89], [-0.49, 4.04, 44.89], [0.16, 6.9, 44.89], [2.01, 5.62, 44.89], [2.6, 3.7, 42.8], [-2.44, 4.03, 42.67], [0.14, 2.19, 42.67], [1.86, 7.37, 42.54], [-0.36, 4.22, 40.57], [-0.21, 7.18, 40.45], [2.37, 5.34, 40.44], [0.38, 0.55, 40.31], [-6.43, 9.81, 38.22], [1.74, 7.19, 38.22], [-2.07, 3.75, 38.22], [-0.22, 2.47, 38.22], [0.38, 0.55, 36.13], [-0.21, 7.18, 36.0], [2.37, 5.34, 36.0], [-0.36, 4.22, 35.87], [1.87, 7.36, 33.91], [-2.42, 4.03, 33.79], [0.12, 2.19, 33.71], [2.57, 3.7, 33.67], [-8.67, 6.6, 31.53], [-0.51, 4.12, 31.54], [0.18, 6.94, 31.57], [1.99, 5.6, 31.53], [-6.34, 9.86, 29.48], [-2.48, 4.27, 29.39], [0.18, 1.85, 29.04], [1.84, 7.49, 29.24], [-4.65, 7.6, 53.77], [-4.72, 10.33, 53.7], [-2.06, 8.45, 53.71], [-4.18, 3.55, 53.56], [-1.99, 6.65, 51.5], [-2.74, 10.32, 51.55], [-6.53, 6.9, 51.63], [-4.69, 5.6, 51.62], [-4.08, 3.69, 49.47], [-4.67, 10.33, 49.33], [-2.08, 8.49, 49.33], [-4.82, 7.37, 49.21], [-2.59, 10.52, 47.24], [-6.89, 7.18, 47.11], [-4.31, 5.34, 47.11], [-1.85, 6.85, 46.98], [-4.2, 3.5, 44.89], [-4.94, 7.19, 44.89], [-4.3, 10.05, 44.89], [-2.45, 8.77, 44.89], [-1.85, 6.85, 42.8], [-6.89, 7.18, 42.67], [-4.31, 5.34, 42.67], [-2.59, 10.52, 42.54], [-4.82, 7.37, 40.57], [-4.67, 10.33, 40.45], [-2.08, 8.49, 40.44], [-4.08, 3.7, 40.31], [-1.97, 6.66, 38.22], [-2.71, 10.34, 38.22], [-6.53, 6.9, 38.22], [-4.68, 5.62, 38.22], [-4.08, 3.7, 36.13], [-4.67, 10.33, 36.0], [-2.08, 8.49, 36.0], [-4.82, 7.37, 35.87], [-2.59, 10.53, 33.96], [-6.94, 7.17, 33.76], [-4.3, 5.35, 33.83], [-1.83, 6.83, 33.7], [-4.19, 3.52, 31.66], [-4.93, 7.23, 31.72], [-4.32, 10.03, 31.61], [-2.46, 8.76, 31.7], [-1.87, 7.01, 29.5], [-6.9, 6.88, 29.02], [-4.32, 5.51, 29.64], [-2.47, 10.43, 29.48]], "relaxed_positions_A": [[-2.22, 9.42, 7.03], [0.0, 7.85, 6.99], [-2.23, 6.2, 6.71], [-4.45, 6.3, 9.09], [-6.68, 4.73, 9.17], [-4.46, 9.46, 9.15], [-2.23, 9.45, 11.37], [-4.46, 7.88, 11.37], [-2.23, 6.3, 11.37], [0.0, 6.3, 13.6], [-2.23, 11.03, 13.6], [-4.46, 9.45, 13.6], [-2.23, 9.45, 15.83], [-4.46, 7.88, 15.83], [-2.23, 6.3, 15.83], [-4.46, 6.3, 18.06], [-2.23, 11.03, 18.06], [0.0, 9.45, 18.06], [-2.23, 9.45, 20.28], [0.0, 7.88, 20.28], [-2.23, 6.3, 20.28], [-4.45, 6.31, 22.52], [-6.68, 4.75, 22.5], [-4.45, 9.46, 22.51], [-2.22, 9.45, 24.71], [-4.45, 7.9, 24.76], [-2.31, 6.26, 24.78], [-4.55, 6.34, 27.18], [-2.2, 11.01, 26.75], [-4.39, 9.4, 27.05], [-6.68, 9.42, 7.03], [-4.45, 7.85, 6.99], [-6.68, 6.2, 6.71], [-8.91, 6.3, 9.09], [2.23, 4.73, 9.17], [0.0, 3.16, 9.15], [2.23, 3.15, 11.37], [0.0, 1.58, 11.37], [-6.68, 6.3, 11.37], [-4.46, 6.3, 13.6], [2.23, 4.73, 13.6], [0.0, 3.15, 13.6], [2.23, 3.15, 15.83], [0.0, 1.58, 15.83], [-6.68, 6.3, 15.83], [0.0, 0.0, 18.06], [2.23, 4.73, 18.06], [-4.46, 9.45, 18.06], [-6.68, 9.45, 20.28], [-4.46, 7.88, 20.28], [-6.68, 6.3, 20.28], [-8.9, 6.32, 22.52], [2.24, 4.72, 22.5], [0.01, 3.15, 22.54], [-6.61, 9.51, 24.79], [0.03, 1.62, 24.79], [-6.66, 6.37, 24.7], [-8.82, 6.36, 27.04], [2.32, 4.95, 26.97], [0.09, 3.3, 26.9], [-2.22, 3.12, 7.03], [0.0, 1.55, 6.99], [2.23, 6.2, 6.71], [0.0, 6.3, 9.09], [-2.23, 4.73, 9.17], [-4.46, 3.16, 9.15], [-2.23, 3.15, 11.37], [0.0, 7.88, 11.37], [2.23, 6.3, 11.37], [-4.46, 12.6, 13.6], [-2.23, 4.73, 13.6], [0.0, 9.45, 13.6], [-2.23, 3.15, 15.83], [0.0, 7.88, 15.83], [2.23, 6.3, 15.83], [0.0, 6.3, 18.06], [-2.23, 4.73, 18.06], [0.0, 3.15, 18.06], [-2.23, 3.15, 20.28], [0.0, 1.58, 20.28], [2.23, 6.3, 20.28], [-0.01, 6.27, 22.48], [-2.23, 4.72, 22.53], [-4.46, 3.16, 22.48], [-2.28, 3.15, 24.79], [-0.03, 7.85, 24.63], [2.29, 6.34, 24.68], [0.0, 6.24, 26.69], [-2.26, 4.74, 27.07], [-0.07, 9.25, 27.03], [-0.21, 4.43, 53.78], [-0.28, 7.16, 53.72], [2.38, 5.28, 53.72], [0.27, 0.38, 53.57], [2.46, 3.48, 51.51], [1.71, 7.14, 51.57], [-2.09, 3.73, 51.64], [-0.25, 2.43, 51.64], [0.36, 0.52, 49.48], [-0.22, 7.16, 49.35], [2.36, 5.32, 49.35], [-0.37, 4.2, 49.22], [1.85, 7.35, 47.25], [-2.45, 4.01, 47.13], [0.13, 2.17, 47.13], [2.59, 3.68, 47.0], [-8.67, 6.63, 44.91], [-0.5, 4.02, 44.91], [0.14, 6.88, 44.91], [1.99, 5.6, 44.9], [2.59, 3.68, 42.82], [-2.45, 4.01, 42.68], [0.13, 2.17, 42.68], [1.85, 7.35, 42.56], [-0.38, 4.2, 40.59], [-0.22, 7.16, 40.46], [2.36, 5.32, 40.46], [0.37, 0.53, 40.33], [-6.44, 9.78, 38.24], [1.73, 7.17, 38.24], [-2.08, 3.73, 38.24], [-0.23, 2.45, 38.24], [0.37, 0.53, 36.15], [-0.22, 7.16, 36.02], [2.36, 5.32, 36.02], [-0.37, 4.2, 35.89], [1.86, 7.34, 33.92], [-2.43, 4.01, 33.81], [0.11, 2.17, 33.72], [2.57, 3.69, 33.67], [-8.68, 6.57, 31.51], [-0.51, 4.08, 31.52], [0.17, 6.91, 31.56], [1.98, 5.58, 31.55], [-6.34, 9.86, 29.44], [-2.5, 4.24, 29.45], [0.17, 1.87, 29.08], [1.85, 7.51, 29.23], [-4.66, 7.58, 53.78], [-4.74, 10.31, 53.72], [-2.07, 8.43, 53.72], [-4.19, 3.53, 53.57], [-2.0, 6.63, 51.51], [-2.75, 10.29, 51.57], [-6.54, 6.88, 51.64], [-4.71, 5.58, 51.64], [-4.09, 3.67, 49.48], [-4.68, 10.31, 49.35], [-2.1, 8.47, 49.35], [-4.83, 7.35, 49.22], [-2.6, 10.5, 47.25], [-6.91, 7.16, 47.13], [-4.32, 5.32, 47.13], [-1.86, 6.83, 47.0], [-4.21, 3.48, 44.91], [-4.95, 7.17, 44.91], [-4.31, 10.03, 44.91], [-2.46, 8.75, 44.9], [-1.86, 6.83, 42.82], [-6.91, 7.16, 42.68], [-4.32, 5.32, 42.68], [-2.6, 10.5, 42.56], [-4.83, 7.35, 40.59], [-4.68, 10.31, 40.46], [-2.1, 8.47, 40.46], [-4.09, 3.68, 40.33], [-1.98, 6.63, 38.24], [-2.73, 10.32, 38.24], [-6.54, 6.88, 38.24], [-4.69, 5.6, 38.24], [-4.09, 3.68, 36.15], [-4.68, 10.31, 36.02], [-2.1, 8.47, 36.02], [-4.83, 7.35, 35.89], [-2.6, 10.52, 33.97], [-6.94, 7.15, 33.77], [-4.31, 5.33, 33.85], [-1.84, 6.81, 33.69], [-4.2, 3.5, 31.66], [-4.95, 7.21, 31.69], [-4.32, 10.01, 31.63], [-2.47, 8.74, 31.7], [-1.91, 6.97, 29.5], [-6.9, 6.87, 29.04], [-4.35, 5.45, 29.66], [-2.47, 10.39, 29.45]], "largest_force_eV_per_A": 0.016}, "notes_on_the_results": {"warnings": ["Alone, the slab of HfPdSn has states deep in its gap, as a face that isn't fully reconstructed does. Its bare levels, the dipole and the work may therefore be far from a real surface's, and so may the line-up where the crystals hardly bond.", "Alone, the slab of CaP has states deep in its gap, as a face that isn't fully reconstructed does. Its bare levels, the dipole and the work may therefore be far from a real surface's, and so may the line-up where the crystals hardly bond.", "The joined cell has next to no gap in r²SCAN, so the offsets depend on how the states there are filled."]}, "run_times": ["structure search with the learned potential PET-MAD and D3 (186 atoms): 293 s on 16 vCPUs (AMD EPYC).", "r²SCAN+rVV10 potentials and edges of a bulk crystal in our DFT code, 2 runs (3 to 12 atoms): 6 to 12 s each on 16 vCPUs (AMD EPYC, Intel Xeon).", "HSE06 band edges of a bulk crystal in our DFT code, 2 runs (3 to 12 atoms): 8 to 13 s each on 16 vCPUs (AMD EPYC).", "r²SCAN+rVV10 relaxation of a slab in our DFT code, 3 runs (90 to 186 atoms): 102 to 1,008 s each on 16 vCPUs (AMD EPYC).", "r²SCAN+rVV10 single point of a slab in our DFT code, 3 runs (90 to 186 atoms): 89 to 641 s each on 16 vCPUs (AMD EPYC)."]}